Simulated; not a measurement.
{"formula": "CaY4Si3O13", "space_group": "P6_3", "property": "elastic stiffness", "method": {"name": "r²SCAN, from the stresses under small strains with the atoms relaxed, at 0 K", "program": "dft", "known_error": "In our tests of r²SCAN on semiconductors and insulators without moments, the bulk modulus was typically 6% from the measured one (167 crystals), and the shear modulus 4%, mostly too high (57)."}, "notes": ["The remaining notes are on the crystal's structure and ground state.", "The gap in r²SCAN is typically 20 to 30% too narrow, by our tests."], "caution": "Some of these results are doubtful; see the notes after them.", "structure": {"cell": {"a": 9.346, "c": 6.79}, "sites": [["Ca", "2b", "1/3", "2/3", 0.0006], ["Y", "2b", "1/3", "2/3", 0.4972], ["Y", "6c", 0.0031, 0.7661, 0.2471], ["Si", "6c", 0.0273, 0.6288, 0.7493], ["O", "2a", 0, 0, 0.2445], ["O", "6c", 0.0893, 0.751, 0.558], ["O", "6c", 0.0914, 0.7547, 0.9364], ["O", "6c", 0.1255, 0.5261, 0.7402], ["O", "6c", 0.1705, 0.4865, 0.2561]], "relaxed_in": "r²SCAN", "starting_structure": "a guess, made by putting other elements into another crystal's structure, and relaxing or resizing it with learned potentials"}, "values": {"bulk_modulus_GPa": null, "shear_modulus_GPa": null, "young_modulus_GPa": null, "poisson_ratio": null, "elastically_stable": null, "elastic_constants_GPa": null, "density_g_per_cm3": 4.45}, "ground_state": {"method": "r²SCAN", "program": "dft", "energy_above_hull_meV_per_atom": 0, "magnetic_order": "none"}, "notes_on_the_results": {"notes": ["A strain of about 1% moves atoms by up to 0.24 Å, too far for the stresses to be taken as linear in it, so there are no reliable elastic constants. The crystal is very soft along that motion, or unstable. Atoms of the site O2, counting that element's sites in the structure's order, move furthest, one of them roughly along [1−11], under the strain ε₁ = −1%, ε₄ = −1.5% (x along a and y in the plane of a and b).", "A linear fit to the stresses all the same gives, in GPa, C₁₁ = 201, C₁₂ = 73.9, C₁₃ = 109, C₃₃ = 279, C₄₄ = 33.1 (atoms relaxed under strains of about 1%, x along a and y in the plane of a and b). Hill's mean of those gives a bulk modulus of 137 GPa and a shear modulus of 49.1 GPa. These numbers may be far off, and don't count as results."]}, "run_times": {"this_property": ["r²SCAN relaxation in a fixed cell for the elastic constants, 4 runs (42 atoms, 45 k-points): from 29 s (5 steps) to 1.7 min (7 steps) on 16 vCPUs (AMD EPYC), summing to 4.2 min."]}}